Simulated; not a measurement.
{"material": "P6₃/mmc Pt₂B(0001) on I-42d CuGaS₂(101)", "family": "metals on semiconductors and insulators", "design": {"substrate": "CuGaS2", "film": "Pt2B", "fit": 1}, "method": "One abrupt interface between two stoichiometric slabs in vacuum, at 0 K, with the film strained to the substrate. Indices are on the axes of each space group's standard setting. Each crystal was relaxed beforehand in r²SCAN+rVV10 in VASP. The learned potential PET-MAD ranked its faces and endings, and with D3 chose the arrangement, and but for magnetic metals and some other magnets set the film's thinning and inner displacements and each slab's far face, which DFT holds as they are. r²SCAN+rVV10 in our DFT code (PAW, 480 eV, dipole correction) relaxed up to 6 Å on each side of the interface, and the same atoms of each slab alone, for up to three pairs of endings. The values are those of the pair with the highest work of separation less the cost of its two cuts, which is the potential's less what the bare slabs gain in DFT. Band edges are those of the unstrained bulk crystals in HSE06, plus any spin–orbit shift from r²SCAN in VASP, lined up by the atoms' potentials in each slab's middle, and followed to the interface along any field there.", "check_against_measurements": {"summary": "The barriers were compared with published measurements on 249 pairs, whatever face was measured and with a pair's two barriers related by its measured gap, and were 0.45 eV off for electrons and 0.53 for holes (root mean square), with the largest misses on wide gaps. Their differences between two substrates under one metal beat predicting none, though for electrons only narrowly without the gaps of over 5 eV, but those between two metals on one substrate didn't: they were 0.44 eV off against 0.38, though 70% of those measured at 0.2 eV or more had the right sign. The works were compared with those of 62 pairs, mostly from liquid drops on ceramics or glass and then raised by 28% (the median by which the solid metals' calculated surface energies exceed their liquids' measured surface tensions), and were 0.76 J/m² too high on average, most of all on nitrides, SiC and diamond, and their differences were worse than predicting none (1.04 against 0.54 J/m²). The dipole is unchecked. Where two metals' barriers were calculated to differ by 0.65 eV or more, the measured difference was typically a third of that, so a ranking of metals is the calculation's, and may not hold in real contacts. The 25 electron barriers that were calculated at 0.6 eV or less, with 1.5 eV or more for holes, were 0.5 eV too low on average. About a fifth of the library was added after this comparison: most of its magnets, ordered alloys and semimetals, every crystal of over 24 atoms, and those with Pr, Nd or a noble gas. Eleven electron barriers with those metals, seven of them Cr's, were then 0.77 eV off, or 0.43 without Cr on BN, which was 2.2 eV too low. Three more were stopped unfinished.", "properties": {"electron barrier": {"bar": "missed, with an error in a change of substrate of 0.63 eV, against a bar of 0.40 and 1.31 for predicting no change", "least_change_taken_as_resolved": "0.65 eV"}, "hole barrier": {"bar": "missed, with an error in a change of substrate of 0.80 eV, against a bar of 0.40 and 1.71 for predicting no change", "least_change_taken_as_resolved": "0.8 eV"}}, "failed": {"a barrier's change between two metals on one substrate": "an error of 0.44 eV, against a bar of 0.40 and 0.38 for predicting no change", "work of separation": "an error in a change of 1.04 J/m², against a bar of 0.45 and 0.54 for predicting no change"}}, "known_limit": "Against measurements of liquid metals on crystals with a gap, this method's works of separation did worse than predicting no change. They are those of ideal, clean faces, and can be many times the measured ones, above all on diamond, SiC and nitrides. Our DFT code often warns that a k-mesh, which is shifted off Γ, lacks the crystal's symmetry. For 107 bulk crystals with that warning, the HSE06 gaps were within 0.1 eV of VASP's. Its effect on the slabs is untested.", "warnings": ["Nothing tests how far the two crystals would react in time, or whether this interface could be grown. Other faces, endings or oxygen contents can give very different values."], "substrate": {"formula": "CuGaS2", "space_group": "I-42d", "lattice_lengths_A": [5.306, 5.306, 10.462], "face": "(101)", "cells_in_the_ending": 1, "outer_planes_before_relaxing": "S, Ga at 0.6 Å, S at 1.2 Å, Ga at 1.8 Å", "on_the_relaxed_bare_face": "each element's outermost atom lies at a depth of 0.0 Å for S, 1.1 Å for Ga and 2.9 Å for Cu", "hse06_gap_eV": 2.18, "r2scan_rvv10_gap_without_spin_orbit_coupling_eV": 1.28, "spin_orbit_coupling_included": true, "bare_ionisation_energy_eV": 6.1, "bare_electron_affinity_eV": 3.92}, "film": {"formula": "Pt2B", "space_group": "P6_3/mmc", "lattice_lengths_A": [2.923, 2.923, 10.326], "face": "(0001)", "cells_in_the_ending": 1, "outer_planes_before_relaxing": "Pt, B at 1.4 Å, Pt at 2.8 Å", "on_the_relaxed_bare_face": "each element's outermost atom lies at a depth of 0.0 Å for Pt and 1.3 Å for B", "note": "The lattice lengths are the unstrained crystal's, and the bare levels the strained film's.", "bare_work_function_eV": 5.33}, "fit": "8 cells of Pt₂B(0001) on 2 of CuGaS₂(101), with [1-100] along [010], in 62.2 Å² and 152 atoms; the film is strained by +4.8% and +0.3% in the plane and −2.1% along its normal", "values": {"electron_barrier_eV": 1.29, "hole_barrier_eV": 0.9, "work_of_separation_J_per_m2": 1.89, "shortest_distance_across_A": 2.28, "interface_dipole_eV": 0.12}, "standard_errors": {"work_of_separation_J_per_m2": 0.06, "electron_barrier_eV": 0.03, "hole_barrier_eV": 0.03, "interface_dipole_eV": 0.12, "shortest_distance_across_A": 0.01}, "definitions": {"electron_barrier_eV": "The substrate's conduction edge less the Fermi level.", "hole_barrier_eV": "The Fermi level less the substrate's valence edge.", "work_of_separation_J_per_m2": "The energy to part the interface into two relaxed slabs, with the film still strained.", "shortest_distance_across_A": "The shortest distance between an atom of the substrate and one of the film.", "interface_dipole_eV": "How far joining raises the film's levels against the substrate's, from where a common vacuum level puts them.", "standard_errors": "Rough allowances for tied endings, a field in a slab, charge in r²SCAN's bands or a semimetal's gap on the k-mesh. They aren't statistical, and leave out the method's own error."}, "search": ["the learned potential PET-MAD, with D3's dispersion, relaxed 32 placings of 2 pairs of endings, and has a work of separation of 1.68 J/m² for this one", "CuGaS₂ ends, before relaxing and in one cell of its face, in S, Ga at 0.6 Å, S at 1.2 Å, Ga at 1.8 Å", "Pt₂B ends, before relaxing and in one cell of its face, in Pt, B at 1.4 Å, Pt at 2.8 Å"], "other_endings": ["in the same DFT with CuGaS₂ ending in Cu, S at 0.6 Å, Cu at 1.2 Å, S at 1.8 Å, which ranks 0.11 J/m² behind: electron barrier 1.23 eV, hole barrier 0.95 eV, dipole +0.37 eV and work of separation 1.78 J/m², with a bare ionisation energy of 5.91 eV for CuGaS₂ and Pt–S nearest across (its joined cell's furthest atom, of Cu, moved 0.94 Å)", "another pair of endings ties with the first, in this ranking or in the potential's alone, so its values could have come first"], "bonding": "shortest distance across 2.28 Å (Pt–S, the film's atom first); contacts within 1.17 times their covalent radii and 0.7 Å of both atoms' shortest: Pt–S 8.0 per nm² at 2.28–2.67 Å, Pt–Ga 4.8 per nm² at 2.44–2.97 Å", "structure": {"cell_A": [[5.306, 0.0, 0.0], [0.0, 11.731, 0.0], [0.0, 0.0, 50.4]], "symbols": "Cu S Cu S Ga S Ga S Cu S Cu S Ga S Ga S Cu S Cu S Ga S Ga S Cu S Cu S Ga S Ga S Cu S Cu S Ga S Ga S Cu S Cu S Ga S Ga S Cu S Cu S Ga S Ga S Cu S Cu S Ga S Ga S Cu S Cu S Ga S Ga S Cu S Cu S Ga S Ga S Pt B Pt Pt B Pt Pt B Pt Pt B Pt Pt B Pt Pt B Pt Pt B Pt Pt B Pt Pt B Pt Pt B Pt Pt B Pt Pt B Pt Pt B Pt Pt B Pt Pt B Pt Pt B Pt Pt B Pt Pt B Pt Pt B Pt Pt B Pt Pt B Pt Pt B Pt Pt B Pt Pt B Pt", "substrate_atoms": 80, "positions_from_the_learned_potential_A": [[2.58, 6.13, 7.17], [3.66, 1.56, 6.62], [5.0, 2.85, 7.82], [4.07, 4.95, 8.12], [2.74, 0.96, 8.57], [1.36, 2.68, 9.28], [2.65, 4.49, 9.87], [3.97, 0.38, 10.45], [0.0, 2.14, 11.03], [3.98, 3.9, 11.63], [0.0, 5.66, 12.22], [1.33, 1.56, 12.81], [2.65, 3.33, 13.41], [1.32, 5.1, 14.0], [0.0, 1.0, 14.59], [3.98, 2.77, 15.18], [0.0, 4.53, 15.77], [1.33, 0.43, 16.36], [2.65, 2.2, 16.95], [1.33, 3.96, 17.54], [2.65, 5.73, 18.14], [3.98, 1.63, 18.73], [0.0, 3.4, 19.32], [3.98, 5.17, 19.91], [2.65, 1.07, 20.5], [1.33, 2.83, 21.09], [2.65, 4.6, 21.69], [3.98, 0.5, 22.28], [0.0, 2.27, 22.87], [3.98, 4.03, 23.46], [0.03, 5.79, 24.07], [1.32, 1.7, 24.66], [2.64, 3.47, 25.26], [1.31, 5.23, 25.88], [0.09, 1.08, 26.51], [4.02, 2.86, 26.97], [5.23, 4.66, 27.66], [1.34, 0.48, 28.34], [3.0, 2.06, 28.87], [1.57, 4.08, 29.13], [5.23, 0.27, 7.17], [1.01, 7.43, 6.62], [2.35, 8.72, 7.82], [1.42, 10.82, 8.12], [0.09, 6.82, 8.57], [4.01, 8.55, 9.28], [5.3, 10.35, 9.87], [1.32, 6.25, 10.45], [2.65, 8.0, 11.03], [1.33, 9.76, 11.63], [2.65, 11.53, 12.22], [3.98, 7.43, 12.81], [0.0, 9.2, 13.41], [3.98, 10.96, 14.0], [2.65, 6.86, 14.59], [1.33, 8.63, 15.18], [2.65, 10.4, 15.77], [3.98, 6.3, 16.36], [0.0, 8.06, 16.95], [3.98, 9.83, 17.54], [0.0, 11.6, 18.14], [1.32, 7.5, 18.73], [2.65, 9.26, 19.32], [1.33, 11.03, 19.91], [0.0, 6.93, 20.5], [3.98, 8.7, 21.09], [0.0, 10.46, 21.69], [1.33, 6.36, 22.28], [2.65, 8.13, 22.87], [1.32, 9.9, 23.46], [2.64, 11.69, 24.02], [3.96, 7.51, 24.66], [5.22, 9.33, 25.17], [3.97, 11.14, 25.75], [2.77, 6.9, 26.56], [1.37, 8.68, 26.8], [2.52, 10.51, 27.42], [4.05, 6.5, 28.42], [0.29, 8.25, 28.77], [4.2, 10.12, 28.82], [3.75, 1.13, 43.78], [2.83, 2.61, 42.5], [3.74, 1.14, 41.07], [2.81, 2.61, 38.76], [3.73, 1.14, 37.41], [2.8, 2.61, 36.05], [3.79, 1.12, 33.74], [2.82, 2.63, 32.48], [3.69, 1.26, 31.07], [3.75, 4.07, 43.78], [2.83, 5.54, 42.5], [3.74, 4.08, 41.07], [2.81, 5.54, 38.76], [3.73, 4.08, 37.41], [2.8, 5.54, 36.05], [3.72, 4.09, 33.83], [2.85, 5.55, 32.4], [3.79, 4.07, 31.15], [1.1, 2.6, 43.78], [0.18, 4.07, 42.5], [1.09, 2.61, 41.07], [0.15, 4.08, 38.76], [1.07, 2.61, 37.41], [0.15, 4.08, 36.05], [1.08, 2.6, 33.75], [0.15, 4.11, 32.49], [1.01, 2.66, 31.08], [3.75, 7.0, 43.78], [2.83, 8.47, 42.5], [3.74, 7.01, 41.07], [2.81, 8.47, 38.76], [3.73, 7.01, 37.41], [2.8, 8.48, 36.05], [3.79, 7.02, 33.65], [2.86, 8.47, 32.37], [3.74, 6.94, 30.94], [1.1, 5.53, 43.78], [0.18, 7.0, 42.5], [1.09, 5.54, 41.07], [0.15, 7.01, 38.76], [1.07, 5.54, 37.41], [0.15, 7.01, 36.05], [1.12, 5.56, 33.77], [0.21, 7.01, 32.4], [1.11, 5.55, 31.09], [3.75, 9.93, 43.78], [2.83, 11.4, 42.5], [3.74, 9.94, 41.07], [2.81, 11.41, 38.76], [3.73, 9.94, 37.41], [2.8, 11.41, 36.05], [3.78, 9.94, 33.71], [2.85, 11.43, 32.39], [3.76, 9.96, 31.08], [1.1, 8.46, 43.78], [0.18, 9.94, 42.5], [1.09, 8.48, 41.07], [0.15, 9.94, 38.76], [1.07, 8.47, 37.41], [0.15, 9.94, 36.05], [1.14, 8.49, 33.75], [0.24, 9.96, 32.39], [1.09, 8.44, 31.07], [1.1, 11.4, 43.78], [0.18, 1.14, 42.5], [1.09, 11.41, 41.07], [0.15, 1.14, 38.76], [1.07, 11.41, 37.41], [0.15, 1.14, 36.05], [1.12, 11.42, 33.72], [0.18, 1.14, 32.36], [1.14, 11.43, 31.02]], "relaxed_positions_A": [[2.58, 6.13, 7.17], [3.66, 1.56, 6.62], [5.0, 2.85, 7.82], [4.07, 4.95, 8.12], [2.74, 0.96, 8.57], [1.36, 2.68, 9.28], [2.65, 4.49, 9.87], [3.97, 0.38, 10.45], [0.0, 2.14, 11.03], [3.98, 3.9, 11.63], [0.0, 5.66, 12.22], [1.33, 1.56, 12.81], [2.65, 3.33, 13.41], [1.32, 5.1, 14.0], [0.0, 1.0, 14.59], [3.98, 2.77, 15.18], [0.0, 4.53, 15.77], [1.33, 0.43, 16.36], [2.65, 2.2, 16.95], [1.33, 3.96, 17.54], [2.65, 5.73, 18.14], [3.98, 1.63, 18.73], [0.0, 3.4, 19.32], [3.98, 5.17, 19.91], [2.65, 1.07, 20.5], [1.33, 2.83, 21.09], [2.65, 4.6, 21.69], [3.98, 0.5, 22.28], [0.0, 2.27, 22.87], [3.98, 4.03, 23.46], [0.02, 5.79, 24.06], [1.31, 1.69, 24.68], [2.63, 3.47, 25.24], [1.3, 5.23, 25.86], [0.07, 1.09, 26.54], [3.99, 2.87, 26.97], [5.2, 4.68, 27.63], [1.35, 0.5, 28.39], [3.04, 2.11, 28.91], [1.54, 4.13, 29.11], [5.23, 0.27, 7.17], [1.01, 7.43, 6.62], [2.35, 8.72, 7.82], [1.42, 10.82, 8.12], [0.09, 6.82, 8.57], [4.01, 8.55, 9.28], [5.3, 10.35, 9.87], [1.32, 6.25, 10.45], [2.65, 8.0, 11.03], [1.33, 9.76, 11.63], [2.65, 11.53, 12.22], [3.98, 7.43, 12.81], [0.0, 9.2, 13.41], [3.98, 10.96, 14.0], [2.65, 6.86, 14.59], [1.33, 8.63, 15.18], [2.65, 10.4, 15.77], [3.98, 6.3, 16.36], [0.0, 8.06, 16.95], [3.98, 9.83, 17.54], [0.0, 11.6, 18.14], [1.32, 7.5, 18.73], [2.65, 9.26, 19.32], [1.33, 11.03, 19.91], [0.0, 6.93, 20.5], [3.98, 8.7, 21.09], [0.0, 10.46, 21.69], [1.33, 6.36, 22.28], [2.65, 8.13, 22.87], [1.32, 9.9, 23.46], [2.64, 11.68, 24.02], [3.96, 7.52, 24.66], [5.22, 9.34, 25.17], [3.97, 11.14, 25.77], [2.74, 6.92, 26.53], [1.35, 8.69, 26.81], [2.52, 10.52, 27.44], [4.02, 6.52, 28.4], [0.29, 8.22, 28.78], [4.22, 10.11, 28.83], [3.81, 1.14, 43.8], [2.89, 2.62, 42.52], [3.8, 1.15, 41.09], [2.86, 2.62, 38.77], [3.78, 1.15, 37.42], [2.86, 2.62, 36.07], [3.82, 1.13, 33.76], [2.84, 2.62, 32.54], [3.69, 1.24, 31.1], [3.81, 4.08, 43.8], [2.89, 5.55, 42.52], [3.8, 4.09, 41.09], [2.86, 5.55, 38.77], [3.78, 4.09, 37.42], [2.86, 5.55, 36.07], [3.72, 4.12, 33.83], [2.85, 5.56, 32.38], [3.77, 4.04, 31.14], [1.15, 2.61, 43.8], [0.23, 4.08, 42.52], [1.15, 2.62, 41.09], [0.21, 4.08, 38.77], [1.13, 2.62, 37.42], [0.21, 4.09, 36.07], [1.09, 2.63, 33.72], [0.14, 4.12, 32.49], [1.03, 2.68, 31.03], [3.81, 7.01, 43.8], [2.89, 8.48, 42.52], [3.8, 7.02, 41.09], [2.86, 8.48, 38.77], [3.78, 7.02, 37.42], [2.86, 8.49, 36.07], [3.83, 7.01, 33.64], [2.89, 8.47, 32.37], [3.75, 6.95, 30.93], [1.15, 5.54, 43.8], [0.23, 7.01, 42.52], [1.15, 5.55, 41.09], [0.21, 7.02, 38.77], [1.13, 5.55, 37.42], [0.21, 7.02, 36.07], [1.15, 5.56, 33.75], [0.24, 7.02, 32.39], [1.11, 5.51, 31.06], [3.81, 9.94, 43.8], [2.89, 11.41, 42.52], [3.8, 9.95, 41.09], [2.86, 11.42, 38.77], [3.78, 9.95, 37.42], [2.86, 11.42, 36.07], [3.81, 9.92, 33.71], [2.88, 11.42, 32.43], [3.81, 9.97, 31.07], [1.15, 8.47, 43.8], [0.23, 9.95, 42.52], [1.15, 8.49, 41.09], [0.21, 9.95, 38.77], [1.13, 8.48, 37.42], [0.21, 9.95, 36.07], [1.18, 8.5, 33.74], [0.25, 9.96, 32.42], [1.1, 8.45, 31.06], [1.15, 11.41, 43.8], [0.23, 1.15, 42.52], [1.15, 11.42, 41.09], [0.21, 1.15, 38.77], [1.13, 11.42, 37.42], [0.21, 1.15, 36.07], [1.15, 11.44, 33.67], [0.19, 1.16, 32.36], [1.15, 11.5, 30.95]], "largest_force_eV_per_A": 0.063}, "run_times": ["structure search with the learned potential PET-MAD and D3 (152 atoms): 236 s on 16 vCPUs (AMD EPYC).", "r²SCAN+rVV10 potentials and edges of a bulk crystal in our DFT code (8 atoms): 7 s on 16 vCPUs (AMD EPYC).", "HSE06 band edges of a bulk crystal in our DFT code (8 atoms): 11 s on 16 vCPUs (AMD EPYC).", "r²SCAN+rVV10 relaxation of a slab in our DFT code, 5 runs (72 to 152 atoms): 72 to 1,308 s each on 16 vCPUs (AMD EPYC, Intel Xeon).", "r²SCAN+rVV10 single point of a slab in our DFT code, 2 runs (152 atoms): 294 to 319 s each on 60 vCPUs (Intel Xeon).", "r²SCAN+rVV10 single point of a slab in our DFT code, 3 runs (72 to 80 atoms): 87 to 174 s each on 16 vCPUs (AMD EPYC, Intel Xeon)."]}